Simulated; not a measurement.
{"property": "wetting of a surface by a metal: the energies of its first pseudomorphic layers", "metal": "Ru", "substrate": "Mg(0001)", "series": ["Whole layers on Mg(0001), by the metal", "Whole layers of Ru, by the substrate"], "slab": "The slab was cut from the bulk crystal, and its lowest 2 atoms are held. Its cell has 8 atoms.", "method": "Plane-wave PAW DFT, with a dipole correction, a 15×15 k-mesh and 0.15 eV of Gaussian smearing, from which the energies are extrapolated to none. r²SCAN+rVV10 (cutoff 450 eV) chose the structures. PBEsol (420 eV), rev-vdW-DF2 (420 eV) and RPBE (420 eV) relaxed those again wherever they give a value, with no wider search. Each of these has its own lattice constant, with r²SCAN+rVV10's c/a. In the DFT code each final energy had a search for lower electronic states with collinear spins, which doesn't try every magnetic order. There is no spin–orbit, zero-point or thermal term, and no vibrations were calculated. The free atom is in each method's lowest state, which needn't be the real atom's.", "search": "Each layer has one atom in the face's smallest cell. It was relaxed from each deep hollow of the best stack so far. Each method then relaxed the best again from a shifted start with no symmetry, while the other places may be saddles. The buried layer began as the first, with its atom and the substrate's top one swapped. The face's smallest cell allows nothing with a longer period, such as a slightly denser or looser layer, a dislocation, a ripple, or an alloy or antiferromagnetic order within a layer, any of which could lie lower. The clean face is unreconstructed too, which favours wetting where the real one reconstructs.", "definitions": "A layer's energy is the best stack's with it less the best without it, for each atom, over the unstrained bulk metal. If the first is negative, a whole layer is lower than large islands on this bare surface, so the metal wets it in equilibrium. If it's positive, this pseudomorphic layer alone doesn't wet.", "known_errors": "This method missed our own mark against measurements. In r²SCAN+rVV10 the first layer's sign gave the observed growth in 29 of 35 pairs, and wrongly said 'wets' in 1 and 'does not wet' in 5, while guessing that metals alone are wetted gets 29. Most of the latter misses are cobalt's. Real growth needn't be in equilibrium, and no nitride or carbide was among those pairs. On twelve of their own faces, metals' layers, which should be zero, were within 0.04 eV of it (about 1% of their cohesive energies). The smallest cell can hold a layer that isn't stable. Growing a stack layer by layer can miss a lower one. ", "layers'_energies_over_the_bulk_metal_eV": {"layer 1": {"r²SCAN+rVV10": 2.16, "PBEsol": 2.35, "rev-vdW-DF2": 2.17, "RPBE": 1.91}, "layer 2": {"r²SCAN+rVV10": 0.47, "PBEsol": 0.65, "rev-vdW-DF2": 0.62, "RPBE": 0.52}, "layer 3": {"r²SCAN+rVV10": 0.94, "PBEsol": 0.77, "rev-vdW-DF2": 0.7, "RPBE": 0.78}}, "agreement_on_the_sign": {"layer 1": "all 4 methods agree", "layer 2": "all 4 methods agree", "layer 3": "all 4 methods agree"}, "first_layer's_change_of_the_surface_energy_J_per_m2": {"r²SCAN+rVV10": 3.97, "PBEsol": 4.31, "rev-vdW-DF2": 3.94, "RPBE": 3.38}, "first_layer's_binding_against_free_atoms_eV": {"r²SCAN+rVV10": 4.51, "PBEsol": 5.42, "rev-vdW-DF2": 4.99, "RPBE": 4.07}, "first_layer_buried_under_the_substrate's_top_layer_over_lying_on_it_eV": {"r²SCAN+rVV10": -1.31, "PBEsol": -1.44, "rev-vdW-DF2": -1.39, "RPBE": -1.17}, "free_atom's_unpaired_electrons": {"r²SCAN+rVV10": 4.0, "PBEsol": 4.0, "rev-vdW-DF2": 4.0, "RPBE": 4.0}, "bulk_metal_cohesive_energy_eV": {"r²SCAN+rVV10": 6.67, "PBEsol": 7.77, "rev-vdW-DF2": 7.16, "RPBE": 5.98}, "in_r²SCAN+rVV10": {"surface_cell_ang": [[3.177, 0.0], [1.588, 2.751]], "bulk_metal": "hcp, with a = 2.697 Å and c = 4.253 Å", "principal_strains_of_the_layers_percent": {"against its own hcp (0001)": [17.8, 17.8]}, "clean_slab": {"work_function_eV": 3.81}, "with 1 layer": {"neighbours_beneath_from_the_first_layer_up": ["3 Mg at 2.69 Å, and straight above Mg at a depth of 4.63 Å"], "top_layer's_other_places_over_this_one_eV": {"3 Mg at 2.70 Å": 0.02}, "Hirshfeld_moments_from_the_first_layer_up_muB": [1.75], "top_layer's_d_band_centre_within_-10_to_8_eV_of_the_Fermi_level_eV": -0.91, "work_function_eV": 4.77, "atoms_ang": ["Mg 0.000 0.000 2.000", "Mg 3.177 1.834 4.570", "Mg 0.000 0.000 7.130", "Mg 3.177 1.834 9.685", "Mg 0.000 0.000 12.243", "Mg 3.177 1.834 14.798", "Mg 0.000 0.000 17.370", "Mg 3.177 1.834 20.028", "Ru 4.765 2.751 22.000"]}, "with 2 layers": {"neighbours_beneath_from_the_first_layer_up": ["3 Mg at 2.80 Å, and straight above Mg at a depth of 4.71 Å", "3 Ru at 2.46 Å, and straight above Mg at a depth of 3.75 Å"], "top_layer's_other_places_over_this_one_eV": {"3 Ru at 2.46 Å": 0.07}, "Hirshfeld_moments_from_the_first_layer_up_muB": [1.04, 1.71], "top_layer's_d_band_centre_within_-10_to_8_eV_of_the_Fermi_level_eV": -1.43, "work_function_eV": 4.38, "atoms_ang": ["Mg 0.000 0.000 2.000", "Mg 3.177 1.834 4.570", "Mg 0.000 0.000 7.129", "Mg 3.177 1.834 9.680", "Mg 0.000 0.000 12.234", "Mg 3.177 1.834 14.783", "Mg 0.000 0.000 17.341", "Mg 3.177 1.834 19.944", "Ru 4.765 2.751 22.055", "Ru 7.942 4.585 23.689"]}, "with 3 layers": {"neighbours_beneath_from_the_first_layer_up": ["3 Mg at 2.74 Å, and straight above Mg at a depth of 4.67 Å", "3 Ru at 2.58 Å, and straight above Mg at a depth of 3.84 Å", "3 Ru at 2.47 Å, and straight above Ru at a depth of 3.46 Å"], "top_layer's_other_places_over_this_one_eV": {"3 Ru at 2.53 Å": 0.17}, "Hirshfeld_moments_from_the_first_layer_up_muB": [-0.21, -1.15, -1.75], "top_layer's_d_band_centre_within_-10_to_8_eV_of_the_Fermi_level_eV": -1.43, "work_function_eV": 4.35, "atoms_ang": ["Mg 0.000 0.000 2.000", "Mg 3.177 1.834 4.570", "Mg 0.000 0.002 7.128", "Mg 3.177 1.837 9.681", "Mg 0.000 0.005 12.235", "Mg 3.177 1.841 14.785", "Mg 0.000 0.011 17.346", "Mg 3.177 1.848 19.980", "Ru 4.765 2.767 22.017", "Ru 7.942 4.601 23.825", "Ru 9.530 5.518 25.474"]}, "with the buried layer": {"top_atoms_ang": ["Mg 3.177 1.836 14.809", "Mg 0.000 0.002 17.430", "Ru 3.177 1.836 19.370", "Mg 6.354 3.670 21.262"]}}, "run_times": ["r²SCAN+rVV10 relaxation of a bulk metal in the DFT code, 2 runs (2 atoms): 12 to 15 s each on 8 vCPUs (AMD EPYC).", "r²SCAN+rVV10 relaxation of a clean slab (8 atoms): 35 s on 16 vCPUs (AMD EPYC).", "r²SCAN+rVV10 relaxation of whole layers, with the search for lower states, in the DFT code, 8 runs (9 to 11 atoms): 51 to 551 s each on 8 vCPUs (AMD EPYC).", "r²SCAN+rVV10 relaxation of whole layers from a shifted start, with no symmetry, in the DFT code, 4 runs (9 to 11 atoms): 65 to 137 s each on 8 vCPUs (AMD EPYC).", "PBEsol relaxation of a bulk metal in the DFT code, 2 runs (2 atoms): 7 to 8 s each on 8 vCPUs (AMD EPYC).", "PBEsol relaxation of a clean slab (8 atoms): 5 s on 16 vCPUs (AMD EPYC).", "PBEsol relaxation of whole layers, with the search for lower states, in the DFT code, 4 runs (9 to 11 atoms): 29 to 108 s each on 8 vCPUs (AMD EPYC).", "PBEsol relaxation of whole layers from a shifted start, with no symmetry, in the DFT code, 4 runs (9 to 11 atoms): 31 to 105 s each on 8 vCPUs (AMD EPYC).", "rev-vdW-DF2 relaxation of a bulk metal in the DFT code, 2 runs (2 atoms): 9 to 13 s each on 8 vCPUs (AMD EPYC).", "rev-vdW-DF2 relaxation of a clean slab (8 atoms): 8 s on 16 vCPUs (AMD EPYC).", "rev-vdW-DF2 relaxation of whole layers, with the search for lower states, in the DFT code, 4 runs (9 to 11 atoms): 51 to 119 s each on 8 vCPUs (AMD EPYC).", "rev-vdW-DF2 relaxation of whole layers from a shifted start, with no symmetry, in the DFT code, 4 runs (9 to 11 atoms): 24 to 118 s each on 8 vCPUs (AMD EPYC).", "RPBE relaxation of a bulk metal in the DFT code, 2 runs (2 atoms): 7 to 8 s each on 8 vCPUs (AMD EPYC).", "RPBE relaxation of a clean slab (8 atoms): 5 s on 16 vCPUs (AMD EPYC).", "RPBE relaxation of whole layers, with the search for lower states, in the DFT code, 4 runs (9 to 11 atoms): 65 to 99 s each on 8 vCPUs (AMD EPYC).", "RPBE relaxation of whole layers from a shifted start, with no symmetry, in the DFT code, 4 runs (9 to 11 atoms): 21 to 117 s each on 8 vCPUs (AMD EPYC).", "r²SCAN+rVV10 single point of a clean slab, with the search for lower states, in the DFT code (8 atoms): 29 s on 16 vCPUs (AMD EPYC).", "r²SCAN+rVV10 states of a free atom in the DFT code (1 atoms): 40 s on 8 vCPUs (AMD EPYC).", "PBEsol single point of a clean slab, with the search for lower states, in the DFT code (8 atoms): 26 s on 16 vCPUs (AMD EPYC).", "PBEsol states of a free atom in the DFT code (1 atoms): 14 s on 8 vCPUs (AMD EPYC).", "rev-vdW-DF2 single point of a clean slab, with the search for lower states, in the DFT code (8 atoms): 26 s on 16 vCPUs (AMD EPYC).", "rev-vdW-DF2 states of a free atom in the DFT code (1 atoms): 24 s on 8 vCPUs (AMD EPYC).", "RPBE single point of a clean slab, with the search for lower states, in the DFT code (8 atoms): 23 s on 16 vCPUs (AMD EPYC).", "RPBE states of a free atom in the DFT code (1 atoms): 16 s on 8 vCPUs (AMD EPYC)."]}